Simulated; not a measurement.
{"material": "Pa-3 PdSb₂(100) on I4₁/amd TbVO₄(110)", "family": "metals on semiconductors and insulators", "design": {"substrate": "TbVO4", "film": "PdSb2", "fit": 1}, "method": "One abrupt interface between two stoichiometric slabs in vacuum, at 0 K, with the film strained to the substrate. Indices are on the axes of each space group's standard setting. Each crystal was relaxed beforehand in r²SCAN+rVV10 in VASP. The learned potential PET-MAD ranked its faces and endings, and with D3 chose the arrangement, and but for magnetic metals and some other magnets set the film's thinning and inner displacements and each slab's far face, which DFT holds as they are. r²SCAN+rVV10 in our DFT code (PAW, 480 eV, dipole correction) relaxed up to 6 Å on each side of the interface, and the same atoms of each slab alone, for up to three pairs of endings. The values are those of the pair with the highest work of separation less the cost of its two cuts, which is the potential's less what the bare slabs gain in DFT. Band edges are those of the unstrained bulk crystals in HSE06, plus any spin–orbit shift from r²SCAN in VASP, lined up by the atoms' potentials in each slab's middle, and followed to the interface along any field there.", "check_against_measurements": {"summary": "The barriers were compared with published measurements on 249 pairs, whatever face was measured and with a pair's two barriers related by its measured gap, and were 0.45 eV off for electrons and 0.53 for holes (root mean square), with the largest misses on wide gaps. Their differences between two substrates under one metal beat predicting none, though for electrons only narrowly without the gaps of over 5 eV, but those between two metals on one substrate didn't: they were 0.44 eV off against 0.38, though 70% of those measured at 0.2 eV or more had the right sign. The works were compared with those of 62 pairs, mostly from liquid drops on ceramics or glass and then raised by 28% (the median by which the solid metals' calculated surface energies exceed their liquids' measured surface tensions), and were 0.76 J/m² too high on average, most of all on nitrides, SiC and diamond, and their differences were worse than predicting none (1.04 against 0.54 J/m²). The dipole is unchecked. Where two metals' barriers were calculated to differ by 0.65 eV or more, the measured difference was typically a third of that, so a ranking of metals is the calculation's, and may not hold in real contacts. The 25 electron barriers that were calculated at 0.6 eV or less, with 1.5 eV or more for holes, were 0.5 eV too low on average. About a fifth of the library was added after this comparison: most of its magnets, ordered alloys and semimetals, every crystal of over 24 atoms, and those with Pr, Nd or a noble gas. Eleven electron barriers with those metals, seven of them Cr's, were then 0.77 eV off, or 0.43 without Cr on BN, which was 2.2 eV too low. Three more were stopped unfinished.", "properties": {"electron barrier": {"bar": "missed, with an error in a change of substrate of 0.63 eV, against a bar of 0.40 and 1.31 for predicting no change", "least_change_taken_as_resolved": "0.65 eV"}, "hole barrier": {"bar": "missed, with an error in a change of substrate of 0.80 eV, against a bar of 0.40 and 1.71 for predicting no change", "least_change_taken_as_resolved": "0.8 eV"}}, "failed": {"a barrier's change between two metals on one substrate": "an error of 0.44 eV, against a bar of 0.40 and 0.38 for predicting no change", "work of separation": "an error in a change of 1.04 J/m², against a bar of 0.45 and 0.54 for predicting no change"}}, "known_limit": "Against measurements of liquid metals on crystals with a gap, this method's works of separation did worse than predicting no change. They are those of ideal, clean faces, and can be many times the measured ones, above all on diamond, SiC and nitrides. Where our DFT code holds a lanthanide's 4f shell in the core, it uses pslibrary's PAW files with an added f projector. That projector was set by agreement with VASP, so a repeat in VASP isn't wholly independent.", "warnings": ["The 4f electrons of Tb are held in the core, as for a trivalent atom, by pslibrary's PAW files with an added f projector that was set by agreement with VASP.", "Nothing tests how far the two crystals would react in time, or whether this interface could be grown. Other faces, endings or oxygen contents can give very different values."], "caution": "Some of these results are doubtful; see the notes after them.", "substrate": {"formula": "TbVO4", "space_group": "I4_1/amd", "lattice_lengths_A": [7.128, 7.128, 6.293], "face": "(110)", "cells_in_the_ending": 1, "outer_planes_before_relaxing": "O₂, TbV at 0.9 Å, O₂ at 1.9 Å, O₂ at 2.5 Å", "on_the_relaxed_bare_face": "each element's outermost atom lies at a depth of 0.0 Å for O, 0.9 Å for V and 1.1 Å for Tb", "hse06_gap_eV": 4.46, "r2scan_rvv10_gap_without_spin_orbit_coupling_eV": 3.3, "spin_orbit_coupling_included": true, "bare_ionisation_energy_eV": 8.8, "bare_electron_affinity_eV": 4.34}, "film": {"formula": "PdSb2", "space_group": "Pa-3", "lattice_lengths_A": [6.495, 6.495, 6.495], "face": "(100)", "cells_in_the_ending": 1, "outer_planes_before_relaxing": "Sb₂, Pd₂ at 0.8 Å, Sb₂ at 1.6 Å", "on_the_relaxed_bare_face": "each element's outermost atom lies at a depth of 0.0 Å for Sb and 0.9 Å for Pd", "note": "The lattice lengths are the unstrained crystal's, and the bare levels the strained film's.", "bare_work_function_eV": 4.67}, "fit": "3 cells of PdSb₂(100) on 4 of TbVO₄(110), with [010] along [001], in 126.9 Å² and 264 atoms; the film is strained by +3.5% and −3.1% in the plane and +0.2% along its normal", "values": {"electron_barrier_eV": 0.47, "hole_barrier_eV": 3.98, "work_of_separation_J_per_m2": 0.31, "shortest_distance_across_A": 2.22, "interface_dipole_eV": -0.15}, "standard_errors": {"electron_barrier_eV": 0.2, "hole_barrier_eV": 0.2, "interface_dipole_eV": 0.2}, "definitions": {"electron_barrier_eV": "The substrate's conduction edge less the Fermi level.", "hole_barrier_eV": "The Fermi level less the substrate's valence edge.", "work_of_separation_J_per_m2": "The energy to part the interface into two relaxed slabs, with the film still strained.", "shortest_distance_across_A": "The shortest distance between an atom of the substrate and one of the film.", "interface_dipole_eV": "How far joining raises the film's levels against the substrate's, from where a common vacuum level puts them.", "standard_errors": "Rough allowances for tied endings, a field in a slab, charge in r²SCAN's bands or a semimetal's gap on the k-mesh. They aren't statistical, and leave out the method's own error."}, "search": ["the learned potential PET-MAD, with D3's dispersion, relaxed 32 placings, and has a work of separation of 0.45 J/m² for this one", "TbVO₄ ends, before relaxing and in one cell of its face, in O₂, TbV at 0.9 Å, O₂ at 1.9 Å, O₂ at 2.5 Å", "PdSb₂ ends, before relaxing and in one cell of its face, in Sb₂, Pd₂ at 0.8 Å, Sb₂ at 1.6 Å", "the potential has no spin, and was given Y in place of Tb"], "other_endings": [], "bonding": "shortest distance across 2.22 Å (Sb–O, the film's atom first); contacts within 1.17 times their covalent radii and 0.7 Å of both atoms' shortest: Sb–O 0.8 per nm² at 2.22 Å, Sb–Tb 2.4 per nm² at 3.26–3.50 Å", "structure": {"cell_A": [[3.332, 5.338, 0.0], [-17.101, 10.676, 0.0], [0.0, 0.0, 46.08]], "symbols": "O O Tb V O O O O Tb V O O O O Tb V O O O O Tb V O O O O Tb V O O O O Tb V O O O O Tb V O O O O Tb V O O O O Tb V O O O O Tb V O O O O Tb V O O O O Tb V O O O O Tb V O O O O Tb V O O O O Tb V O O O O Tb V O O O O Tb V O O O O Tb V O O O O Tb V O O O O Tb V O O O O Tb V O O O O Tb V O O O O Tb V O O O O Tb V O O O O Tb V O O O O Tb V O O O O Tb V O O O O Tb V O O O O Tb V O O O O Tb V O O O O Tb V O O O O Tb V O O Sb Sb Pd Pd Sb Sb Sb Sb Pd Pd Sb Sb Sb Sb Pd Pd Sb Sb Sb Sb Pd Pd Sb Sb Sb Sb Pd Pd Sb Sb Sb Sb Pd Pd Sb Sb Sb Sb Pd Pd Sb Sb Sb Sb Pd Pd Sb Sb Sb Sb Pd Pd Sb Sb Sb Sb Pd Pd Sb Sb Sb Sb Pd Pd Sb Sb Sb Sb Pd Pd Sb Sb", "substrate_atoms": 192, "positions_from_the_learned_potential_A": [[-3.93, 6.56, 6.74], [-9.83, 9.46, 6.73], [-5.58, 5.34, 7.83], [-9.86, 8.01, 7.6], [-5.35, 7.64, 8.55], [-8.43, 8.38, 8.56], [-7.17, 5.76, 9.31], [-6.6, 10.26, 9.32], [-6.88, 8.01, 10.18], [-8.55, 5.34, 10.23], [-8.75, 6.75, 11.15], [-5.02, 9.26, 11.14], [-7.99, 9.26, 11.79], [-5.78, 6.76, 11.79], [-9.85, 8.01, 12.72], [-5.58, 5.34, 12.72], [-9.56, 10.24, 13.65], [-4.21, 5.77, 13.65], [-5.52, 8.44, 14.31], [-8.25, 7.57, 14.31], [-8.55, 5.34, 15.24], [-6.88, 8.01, 15.24], [-7.09, 9.43, 16.17], [-6.67, 6.59, 16.17], [-3.7, 6.59, 16.83], [-10.06, 9.43, 16.83], [-5.58, 5.34, 17.76], [-9.85, 8.01, 17.76], [-5.28, 7.57, 18.69], [-8.49, 8.44, 18.69], [-7.18, 5.77, 19.35], [-6.59, 10.24, 19.35], [-6.88, 8.01, 20.28], [-8.55, 5.34, 20.28], [-8.75, 6.76, 21.23], [-5.01, 9.27, 21.24], [-7.99, 9.28, 21.92], [-5.78, 6.76, 21.91], [-9.86, 8.02, 22.76], [-5.57, 5.35, 22.83], [-9.55, 10.27, 23.8], [-4.24, 5.81, 23.8], [-5.52, 8.46, 24.47], [-8.31, 7.57, 24.42], [-8.51, 5.34, 25.21], [-6.94, 8.04, 25.35], [-7.14, 9.55, 26.26], [-6.83, 6.68, 26.3], [-9.87, 6.56, 6.74], [-12.44, 14.8, 6.73], [-8.19, 10.68, 7.83], [-12.46, 13.35, 7.6], [-11.29, 7.64, 8.55], [-11.04, 13.72, 8.56], [-9.78, 11.1, 9.31], [-12.54, 10.26, 9.32], [-12.83, 8.01, 10.18], [-11.16, 10.68, 10.23], [-11.36, 12.09, 11.15], [-10.96, 9.26, 11.14], [-13.93, 9.26, 11.79], [-8.39, 12.09, 11.79], [-12.46, 13.34, 12.72], [-8.19, 10.68, 12.72], [-15.5, 10.24, 13.65], [-6.82, 11.11, 13.65], [-11.46, 8.44, 14.31], [-10.86, 12.91, 14.31], [-11.16, 10.68, 15.24], [-12.83, 8.01, 15.24], [-13.04, 9.43, 16.17], [-9.28, 11.93, 16.17], [-9.65, 6.59, 16.83], [-12.67, 14.76, 16.83], [-8.19, 10.68, 17.76], [-12.46, 13.34, 17.76], [-11.22, 7.57, 18.69], [-11.1, 13.78, 18.69], [-9.79, 11.11, 19.35], [-12.53, 10.24, 19.35], [-12.83, 8.01, 20.28], [-11.16, 10.68, 20.28], [-11.35, 12.09, 21.22], [-10.96, 9.26, 21.24], [-13.94, 9.27, 21.86], [-8.4, 12.1, 21.93], [-12.5, 13.35, 22.75], [-8.19, 10.69, 22.84], [-15.51, 10.22, 23.71], [-6.81, 11.12, 23.77], [-11.39, 8.48, 24.46], [-10.88, 12.98, 24.37], [-11.21, 10.78, 25.17], [-12.85, 8.14, 25.31], [-12.97, 9.56, 26.17], [-9.51, 12.08, 26.37], [-12.48, 11.89, 6.74], [-1.28, 4.12, 6.73], [-14.13, 10.68, 7.83], [-1.31, 2.67, 7.6], [-13.9, 12.98, 8.55], [0.12, 3.04, 8.56], [-15.72, 11.1, 9.31], [1.95, 4.92, 9.32], [1.67, 2.67, 10.18], [-0.0, 0.0, 10.23], [-0.2, 1.41, 11.15], [-13.57, 14.6, 11.14], [0.56, 3.92, 11.79], [-14.33, 12.09, 11.79], [-1.3, 2.67, 12.72], [-14.13, 10.68, 12.72], [-1.01, 4.9, 13.65], [-12.76, 11.11, 13.65], [-14.07, 13.78, 14.31], [0.3, 2.23, 14.31], [3.33, 5.34, 15.24], [1.67, 2.67, 15.24], [1.46, 4.09, 16.17], [-15.23, 11.93, 16.17], [-12.25, 11.93, 16.83], [-1.51, 4.09, 16.83], [-14.13, 10.68, 17.76], [-1.3, 2.67, 17.76], [-13.83, 12.91, 18.69], [0.06, 3.1, 18.69], [-15.73, 11.11, 19.35], [1.97, 4.9, 19.35], [1.67, 2.67, 20.28], [3.33, 5.34, 20.28], [-0.19, 1.41, 21.21], [-13.58, 14.59, 21.22], [0.58, 3.9, 21.85], [-14.35, 12.08, 21.87], [-1.3, 2.65, 22.75], [-14.15, 10.67, 22.78], [-1.01, 4.88, 23.66], [-12.75, 11.11, 23.69], [-14.01, 13.67, 24.44], [0.24, 2.15, 24.35], [-13.83, 15.91, 25.19], [-15.47, 13.21, 25.31], [1.45, 3.98, 26.15], [-15.46, 11.8, 26.25], [-1.32, 1.22, 6.74], [-3.89, 9.46, 6.73], [0.36, 5.34, 7.83], [-3.91, 8.01, 7.6], [-2.74, 2.3, 8.55], [-2.49, 8.38, 8.56], [-1.23, 5.76, 9.31], [-3.99, 4.92, 9.32], [-4.28, 2.67, 10.18], [-2.61, 5.34, 10.23], [-2.81, 6.75, 11.15], [-2.41, 3.92, 11.14], [-5.38, 3.92, 11.79], [0.16, 6.76, 11.79], [-3.91, 8.01, 12.72], [0.36, 5.34, 12.72], [-6.95, 4.9, 13.65], [1.73, 5.77, 13.65], [-2.91, 3.1, 14.31], [-2.31, 7.57, 14.31], [-2.61, 5.34, 15.24], [-4.28, 2.67, 15.24], [-4.48, 4.09, 16.17], [-0.73, 6.59, 16.17], [-1.1, 1.25, 16.83], [-4.12, 9.43, 16.83], [0.36, 5.34, 17.76], [-3.91, 8.01, 17.76], [-2.67, 2.23, 18.69], [-2.55, 8.44, 18.69], [-1.24, 5.77, 19.35], [-3.98, 4.9, 19.35], [-4.28, 2.67, 20.28], [-2.61, 5.34, 20.28], [-2.8, 6.75, 21.25], [-2.41, 3.91, 21.19], [-5.35, 3.93, 21.94], [0.18, 6.74, 21.84], [-3.89, 8.0, 22.83], [0.37, 5.32, 22.75], [-6.97, 4.91, 23.75], [1.73, 5.74, 23.7], [-2.92, 3.18, 24.25], [-2.39, 7.61, 24.57], [-2.54, 5.32, 25.16], [-4.17, 2.65, 25.32], [-4.09, 3.96, 26.42], [-0.51, 6.48, 25.97], [-3.19, 3.34, 39.35], [-5.31, 6.28, 39.35], [-2.9, 5.79, 38.4], [-7.39, 4.95, 38.4], [-2.35, 8.33, 37.93], [-0.39, 5.12, 37.94], [-2.36, 2.71, 36.2], [-4.38, 5.81, 36.2], [-6.02, 7.78, 35.38], [-4.85, 3.32, 35.38], [-4.01, 9.32, 34.58], [-2.02, 6.17, 34.58], [-3.69, 3.5, 32.96], [-5.67, 6.61, 32.99], [-3.19, 6.0, 32.18], [-7.68, 5.08, 32.14], [-2.65, 8.48, 31.31], [-0.69, 5.37, 31.42], [-2.25, 2.66, 29.67], [-4.23, 5.73, 29.72], [-5.87, 7.66, 29.1], [-4.78, 3.25, 28.96], [-3.91, 9.08, 28.03], [-1.85, 6.07, 28.22], [-14.59, 10.46, 39.35], [0.39, 2.72, 39.35], [-14.3, 12.91, 38.4], [-1.69, 1.39, 38.4], [-13.75, 15.44, 37.93], [-11.79, 12.23, 37.94], [-13.76, 9.83, 36.2], [1.32, 2.25, 36.2], [-0.32, 4.22, 35.38], [-16.25, 10.43, 35.38], [1.69, 5.77, 34.58], [-13.42, 13.29, 34.58], [-15.11, 10.63, 32.93], [0.04, 3.1, 32.96], [-14.59, 13.13, 32.12], [-2.0, 1.58, 32.16], [2.98, 4.96, 31.32], [-12.12, 12.48, 31.36], [-13.69, 9.73, 29.61], [-15.54, 12.92, 29.56], [-0.2, 4.22, 29.1], [-16.15, 10.38, 29.01], [1.83, 5.67, 28.22], [-13.1, 13.24, 28.07], [-8.89, 6.9, 39.35], [-11.01, 9.84, 39.35], [-8.6, 9.35, 38.4], [-13.09, 8.51, 38.4], [-8.05, 11.88, 37.93], [-6.09, 8.68, 37.94], [-8.06, 6.27, 36.2], [-10.08, 9.37, 36.2], [-11.72, 11.34, 35.38], [-10.55, 6.88, 35.38], [-9.71, 12.88, 34.58], [-7.72, 9.73, 34.58], [-9.34, 7.04, 32.97], [-11.38, 10.21, 32.95], [-8.89, 9.53, 32.13], [-13.42, 8.68, 32.13], [-8.4, 12.03, 31.49], [-6.37, 8.88, 31.45], [-7.86, 6.03, 29.61], [-9.96, 9.25, 29.62], [-11.64, 11.23, 29.05], [-10.35, 6.74, 29.1], [-9.5, 12.53, 28.53], [-7.36, 9.64, 28.41]], "relaxed_positions_A": [[-3.93, 6.56, 6.74], [-9.83, 9.46, 6.73], [-5.58, 5.34, 7.83], [-9.86, 8.01, 7.6], [-5.35, 7.64, 8.55], [-8.43, 8.38, 8.56], [-7.17, 5.76, 9.31], [-6.6, 10.26, 9.32], [-6.88, 8.01, 10.18], [-8.55, 5.34, 10.23], [-8.75, 6.75, 11.15], [-5.02, 9.26, 11.14], [-7.99, 9.26, 11.79], [-5.78, 6.76, 11.79], [-9.85, 8.01, 12.72], [-5.58, 5.34, 12.72], [-9.56, 10.24, 13.65], [-4.21, 5.77, 13.65], [-5.52, 8.44, 14.31], [-8.25, 7.57, 14.31], [-8.55, 5.34, 15.24], [-6.88, 8.01, 15.24], [-7.09, 9.43, 16.17], [-6.67, 6.59, 16.17], [-3.7, 6.59, 16.83], [-10.06, 9.43, 16.83], [-5.58, 5.34, 17.76], [-9.85, 8.01, 17.76], [-5.28, 7.57, 18.69], [-8.49, 8.44, 18.69], [-7.18, 5.77, 19.35], [-6.59, 10.24, 19.35], [-6.88, 8.01, 20.28], [-8.55, 5.34, 20.28], [-8.75, 6.76, 21.21], [-5.01, 9.27, 21.22], [-7.99, 9.27, 21.89], [-5.78, 6.76, 21.89], [-9.86, 8.01, 22.8], [-5.57, 5.36, 22.83], [-9.56, 10.26, 23.76], [-4.23, 5.82, 23.78], [-5.51, 8.47, 24.45], [-8.32, 7.58, 24.43], [-8.51, 5.36, 25.27], [-6.93, 8.05, 25.34], [-7.09, 9.53, 26.26], [-6.82, 6.69, 26.3], [-9.87, 6.56, 6.74], [-12.44, 14.8, 6.73], [-8.19, 10.68, 7.83], [-12.46, 13.35, 7.6], [-11.29, 7.64, 8.55], [-11.04, 13.72, 8.56], [-9.78, 11.1, 9.31], [-12.54, 10.26, 9.32], [-12.83, 8.01, 10.18], [-11.16, 10.68, 10.23], [-11.36, 12.09, 11.15], [-10.96, 9.26, 11.14], [-13.93, 9.26, 11.79], [-8.39, 12.09, 11.79], [-12.46, 13.34, 12.72], [-8.19, 10.68, 12.72], [-15.5, 10.24, 13.65], [-6.82, 11.11, 13.65], [-11.46, 8.44, 14.31], [-10.86, 12.91, 14.31], [-11.16, 10.68, 15.24], [-12.83, 8.01, 15.24], [-13.04, 9.43, 16.17], [-9.28, 11.93, 16.17], [-9.65, 6.59, 16.83], [-12.67, 14.76, 16.83], [-8.19, 10.68, 17.76], [-12.46, 13.34, 17.76], [-11.22, 7.57, 18.69], [-11.1, 13.78, 18.69], [-9.79, 11.11, 19.35], [-12.53, 10.24, 19.35], [-12.83, 8.01, 20.28], [-11.16, 10.68, 20.28], [-11.36, 12.09, 21.2], [-10.96, 9.26, 21.21], [-13.94, 9.26, 21.85], [-8.4, 12.09, 21.9], [-12.5, 13.34, 22.79], [-8.19, 10.68, 22.82], [-15.52, 10.22, 23.71], [-6.82, 11.11, 23.75], [-11.4, 8.45, 24.44], [-10.91, 12.94, 24.37], [-11.21, 10.73, 25.22], [-12.85, 8.07, 25.3], [-12.94, 9.48, 26.21], [-9.48, 11.99, 26.28], [-12.48, 11.89, 6.74], [-1.28, 4.12, 6.73], [-14.13, 10.68, 7.83], [-1.31, 2.67, 7.6], [-13.9, 12.98, 8.55], [0.12, 3.04, 8.56], [-15.72, 11.1, 9.31], [1.95, 4.92, 9.32], [1.67, 2.67, 10.18], [-0.0, 0.0, 10.23], [-0.2, 1.41, 11.15], [-13.57, 14.6, 11.14], [0.56, 3.92, 11.79], [-14.33, 12.09, 11.79], [-1.3, 2.67, 12.72], [-14.13, 10.68, 12.72], [-1.01, 4.9, 13.65], [-12.76, 11.11, 13.65], [-14.07, 13.78, 14.31], [0.3, 2.23, 14.31], [3.33, 5.34, 15.24], [1.67, 2.67, 15.24], [1.46, 4.09, 16.17], [-15.23, 11.93, 16.17], [-12.25, 11.93, 16.83], [-1.51, 4.09, 16.83], [-14.13, 10.68, 17.76], [-1.3, 2.67, 17.76], [-13.83, 12.91, 18.69], [0.06, 3.1, 18.69], [-15.73, 11.11, 19.35], [1.97, 4.9, 19.35], [1.67, 2.67, 20.28], [3.33, 5.34, 20.28], [-0.2, 1.42, 21.19], [-13.57, 14.6, 21.21], [0.58, 3.9, 21.84], [-14.36, 12.07, 21.87], [-1.29, 2.66, 22.77], [-14.15, 10.66, 22.79], [-0.99, 4.89, 23.66], [-12.76, 11.09, 23.69], [-14.02, 13.68, 24.43], [0.23, 2.14, 24.37], [-13.84, 15.91, 25.25], [-15.47, 13.2, 25.32], [1.44, 3.96, 26.17], [-15.45, 11.79, 26.25], [-1.32, 1.22, 6.74], [-3.89, 9.46, 6.73], [0.36, 5.34, 7.83], [-3.91, 8.01, 7.6], [-2.74, 2.3, 8.55], [-2.49, 8.38, 8.56], [-1.23, 5.76, 9.31], [-3.99, 4.92, 9.32], [-4.28, 2.67, 10.18], [-2.61, 5.34, 10.23], [-2.81, 6.75, 11.15], [-2.41, 3.92, 11.14], [-5.38, 3.92, 11.79], [0.16, 6.76, 11.79], [-3.91, 8.01, 12.72], [0.36, 5.34, 12.72], [-6.95, 4.9, 13.65], [1.73, 5.77, 13.65], [-2.91, 3.1, 14.31], [-2.31, 7.57, 14.31], [-2.61, 5.34, 15.24], [-4.28, 2.67, 15.24], [-4.48, 4.09, 16.17], [-0.73, 6.59, 16.17], [-1.1, 1.25, 16.83], [-4.12, 9.43, 16.83], [0.36, 5.34, 17.76], [-3.91, 8.01, 17.76], [-2.67, 2.23, 18.69], [-2.55, 8.44, 18.69], [-1.24, 5.77, 19.35], [-3.98, 4.9, 19.35], [-4.28, 2.67, 20.28], [-2.61, 5.34, 20.28], [-2.81, 6.75, 21.23], [-2.39, 3.91, 21.18], [-5.35, 3.93, 21.92], [0.18, 6.73, 21.82], [-3.89, 8.02, 22.86], [0.38, 5.33, 22.75], [-6.96, 4.93, 23.74], [1.74, 5.75, 23.69], [-2.93, 3.23, 24.2], [-2.39, 7.64, 24.56], [-2.52, 5.36, 25.2], [-4.16, 2.7, 25.29], [-4.04, 4.01, 26.38], [-0.47, 6.54, 25.93], [-3.24, 3.35, 39.4], [-5.37, 6.29, 39.4], [-2.96, 5.8, 38.45], [-7.44, 4.96, 38.45], [-2.41, 8.34, 37.99], [-0.44, 5.13, 37.99], [-2.42, 2.72, 36.25], [-4.44, 5.82, 36.25], [-6.08, 7.79, 35.44], [-4.9, 3.33, 35.43], [-4.07, 9.33, 34.63], [-2.07, 6.18, 34.63], [-3.78, 3.51, 33.0], [-5.73, 6.69, 33.02], [-3.25, 6.01, 32.23], [-7.73, 5.13, 32.21], [-2.74, 8.53, 31.37], [-0.78, 5.37, 31.44], [-2.24, 2.61, 29.72], [-4.2, 5.71, 29.76], [-5.83, 7.63, 29.15], [-4.76, 3.23, 29.05], [-3.87, 9.04, 28.06], [-1.81, 6.05, 28.31], [-14.64, 10.47, 39.4], [0.33, 2.73, 39.4], [-14.36, 12.92, 38.45], [-1.74, 1.4, 38.45], [-13.81, 15.45, 37.99], [-11.84, 12.24, 37.99], [-13.82, 9.84, 36.25], [1.26, 2.26, 36.25], [-0.38, 4.23, 35.44], [-16.3, 10.44, 35.43], [1.63, 5.78, 34.63], [-13.47, 13.29, 34.63], [-15.18, 10.67, 32.98], [-0.03, 3.13, 32.99], [-14.64, 13.16, 32.17], [-2.06, 1.59, 32.21], [2.94, 5.01, 31.36], [-12.18, 12.53, 31.4], [-13.63, 9.72, 29.69], [-15.5, 12.91, 29.63], [-0.18, 4.17, 29.15], [-16.11, 10.37, 29.09], [1.86, 5.62, 28.28], [-13.03, 13.23, 28.15], [-8.94, 6.91, 39.4], [-11.07, 9.85, 39.4], [-8.66, 9.36, 38.45], [-13.15, 8.52, 38.45], [-8.11, 11.89, 37.99], [-6.14, 8.68, 37.99], [-8.12, 6.28, 36.25], [-10.14, 9.38, 36.25], [-11.78, 11.35, 35.44], [-10.6, 6.89, 35.43], [-9.77, 12.89, 34.63], [-7.77, 9.74, 34.63], [-9.44, 7.07, 33.0], [-11.45, 10.27, 32.97], [-8.95, 9.55, 32.19], [-13.47, 8.72, 32.21], [-8.49, 12.07, 31.49], [-6.45, 8.94, 31.47], [-7.82, 6.01, 29.67], [-9.91, 9.27, 29.62], [-11.58, 11.24, 29.12], [-10.26, 6.76, 29.08], [-9.41, 12.56, 28.62], [-7.28, 9.65, 28.47]], "largest_force_eV_per_A": 0.058}, "notes_on_the_results": {"warnings": ["The Fermi level has reached r²SCAN's own conduction band, whose carriers hold it back, so the barriers are less sure. The edges are read just behind the relaxed atoms."]}, "run_times": ["structure search with the learned potential PET-MAD and D3 (264 atoms): 613 s on 16 vCPUs (AMD EPYC).", "r²SCAN+rVV10 potentials and edges of a bulk crystal in our DFT code (12 atoms): 8 s on 16 vCPUs (AMD EPYC).", "HSE06 band edges of a bulk crystal in our DFT code (12 atoms): 52 s on 16 vCPUs (AMD EPYC).", "r²SCAN+rVV10 relaxation of a slab in our DFT code (264 atoms): 1,955 s on 60 vCPUs (Intel Xeon).", "r²SCAN+rVV10 single point of a slab in our DFT code (264 atoms): 500 s on 60 vCPUs (AMD EPYC).", "r²SCAN+rVV10 relaxation of a slab in our DFT code, 2 runs (72 to 192 atoms): 212 to 556 s each on 16 vCPUs (AMD EPYC).", "r²SCAN+rVV10 single point of a slab in our DFT code, 2 runs (72 to 192 atoms): 152 to 345 s each on 16 vCPUs (AMD EPYC)."]}